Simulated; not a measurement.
{"formula": "Cu6GeMoS8", "space_group": "P6_3mc", "property": "lattice thermal conductivity", "of": {"temperature_K": 300}, "method": {"name": "the phonons' Boltzmann equation with three-phonon, four-phonon and isotope scattering, and wave-like tunnelling between branches, on forces from r²SCAN", "program": "The DFT code, phono3py 4.13 and FourPhonon 1.3, with our own scripts for the force constants", "known_error": "In our test of r²SCAN near 300 K on 44 crystals that are bonded in three dimensions, it lay typically 13% above single crystals' measured values and 50% above polycrystals', and one in ten was off by a factor of 2."}, "notes": ["The crystal is taken as perfectly ordered, and any mixing of its elements on one kind of site, as in a solid solution, would usually lower the conductivity, and greatly if their masses differ widely.", "The conductivity is a mean over directions, for the perfect lattice as it is at 0 K, whether or not that survives to this temperature.", "The force constants were fitted to the forces in 46 randomly displaced supercells, with Born charges found by perturbation theory with r²SCAN.", "The strongest bonds set the cubic forces' share, which says little of a loosely held atom.", "The carriers' medians are weighted by the heat that each mode carries, and that of the free path needn't be the product of the other two. These medians follow whichever modes still carry the heat, so more scattering can raise them.", "Branches are counted from the lowest at each wavevector.", "The phonons' mesh has 147 wavevectors, and a listed mode's share of the heat is that of all its equivalent wavevectors together. The modes nearest Γ also stand for the longer waves that the mesh misses, so their shares, and those of the lowest frequencies, depend on the mesh.", "Tunnelling between branches is in the conductivity, and is left out of the shares of the heat and of the medians.", "An element's sites are numbered in the order in which the structure lists them.", "Wavevectors q are in the reciprocal axes of the conventional cell.", "The remaining notes are on the crystal's structure and ground state.", "r²SCAN puts Cu's and Ag's filled d levels too high, so such a compound's gap is typically 0.6 to 1.1 eV too narrow, and can close."], "structure": {"cell": {"a": 7.507, "c": 12.339}, "sites": [["Cu", "6c", 0.1621, 0.8379, 0], ["Cu", "6c", 0.4975, 0.5025, 0.2497], ["Ge", "2a", 0, 0, 0.2476], ["Mo", "2b", "1/3", "2/3", 0.8767], ["S", "2a", 0, 0, 0.4295], ["S", "2b", "1/3", "2/3", 0.6942], ["S", "6c", 0.1641, 0.8359, 0.1856], ["S", "6c", 0.497, 0.503, 0.9367]], "relaxed_in": "r²SCAN", "starting_structure": "a guess, made by putting other elements into another crystal's structure, and relaxing or resizing it with learned potentials"}, "values": {"conductivity_W_per_m_K": 6.2, "conductivity_by_axis_W_per_m_K": {"a": 6.5, "b": 6.5, "c": 5.6}, "isotopically_pure_conductivity_W_per_m_K": 6.3, "conductivity_in_100_nm_grains_W_per_m_K": 2.6, "conductivity_by_axis_within_one_100_nm_grain_W_per_m_K": {"a": 2.7, "b": 2.7, "c": 2.2}, "frequency_below_which_heat_is_carried_in_100_nm_grains_cm-1": {"50%": 45, "90%": 68}, "percent_of_heat_by_the_lowest_three_branches_in_100_nm_grains": 65, "lattice_thermal_diffusivity_mm2_per_s": 3.1, "isochoric_heat_capacity_MJ_per_m3_K": 1.98, "heat_carriers": {"median_free_path_nm": 130, "median_speed_km_per_s": 2.2, "median_lifetime_ps": 56, "percent_of_heat_capacity_that_carries_half_the_heat": 0.52}, "frequency_below_which_heat_is_carried_cm-1": {"50%": 37, "90%": 55}, "percent_of_heat_by_frequency_cm-1": {"0 to 20": 12, "20 to 30": 11, "30 to 40": 34, "40 to 50": 19, "50 to 60": 17, "60 to 70": 4, "over 70": 3}, "percent_of_heat_by_branch": {"1": 30, "2": 29, "3": 15, "4": 8, "5": 13, "6": 1, "7 to 96": 4}, "modes_that_carry_the_most_heat": [{"branch": 3, "at": "q = (1/7, 0, 0)", "equivalent_wavevectors": 6, "frequency_cm-1": 34, "speed_km_per_s": 4.4, "lifetime_ps": 73, "percent_of_heat": 10.2}, {"branch": 1, "at": "q = (1/7, 0, 1/3)", "equivalent_wavevectors": 12, "frequency_cm-1": 27, "speed_km_per_s": 2.1, "lifetime_ps": 110, "percent_of_heat": 8.2}, {"branch": 5, "at": "q = (1/7, 0, 1/3)", "equivalent_wavevectors": 12, "frequency_cm-1": 52, "speed_km_per_s": 3.7, "lifetime_ps": 34, "percent_of_heat": 7.3}, {"branch": 2, "at": "q = (1/7, 0, 1/3)", "equivalent_wavevectors": 12, "frequency_cm-1": 31, "speed_km_per_s": 2.5, "lifetime_ps": 68, "percent_of_heat": 6.6}, {"branch": 2, "at": "q = (1/7, 0, 0)", "equivalent_wavevectors": 6, "frequency_cm-1": 18, "speed_km_per_s": 2.3, "lifetime_ps": 170, "percent_of_heat": 6.6}, {"branch": 1, "at": "q = (1/7, 0, 0)", "equivalent_wavevectors": 6, "frequency_cm-1": 18, "speed_km_per_s": 2.4, "lifetime_ps": 130, "percent_of_heat": 5.6}, {"branch": 5, "at": "q = (0, 0, 1/3)", "equivalent_wavevectors": 2, "frequency_cm-1": 45, "speed_km_per_s": 4.5, "lifetime_ps": 54, "percent_of_heat": 4.1}, {"branch": 1, "at": "q = (1/7, 1/7, 1/3)", "equivalent_wavevectors": 12, "frequency_cm-1": 37, "speed_km_per_s": 2.1, "lifetime_ps": 53, "percent_of_heat": 2.9}], "heat_capacity_weighted_anharmonic_linewidth_percent_of_frequency": 2.4, "cubic_forces_at_classical_thermal_displacements_percent_of_harmonic": 20, "four_phonon_percent_of_heat_carrying_phonons_scattering": 12, "tunnelling_percent_of_conductivity": 2}, "ground_state": {"method": "r²SCAN", "program": "dft", "energy_above_hull_meV_per_atom": 0, "magnetic_order": "none"}, "notes_on_the_results": {"notes": ["The conductivity would be 13% higher without four-phonon scattering, and unchanged in the relaxation-time approximation.", "Our own correction for the longest sound waves, which phono3py's mesh samples poorly, gives 21% of the conductivity.", "The grains' walls are taken to scatter every phonon. The conductivity in grains includes 0.15 W/(m K) of tunnelling, which was calculated again with the walls' scattering added to the modes' widths. The values by axis within one grain include tunnelling.", "By the fitted force constants, the lowest optical mode at Γ is 42 cm⁻¹, moving the atoms mostly perpendicular to c, with 54% of its kinetic energy on Cu (39% on Cu2 and 15% on Cu1), 29% on S (10% on S4) and 12% on Mo; and the lowest mode of the waves that double the cell, at A, is 29 cm⁻¹, moving the atoms mostly perpendicular to c, with 50% of its kinetic energy on Cu (27% on Cu2 and 23% on Cu1), 31% on S (11% on S4 and 11% on S3) and 12% on Mo. Under 40 cm⁻¹ the fit can be off by tens of cm⁻¹, and can hide a weak instability. A mode can be low because its atoms are heavy, so these shares needn't show which atom is held most loosely.", "A separate calculation of its harmonic spectrum, by frozen waves, found no imaginary mode at its own wavevectors."]}, "run_times": {"this_property": ["Drawing of randomly displaced supercells: 2 s on 4 vCPUs (Intel Xeon).", "r²SCAN single point, 50 runs: from 18 s (96 atoms, 6 k-points) to 2.1 min (160 atoms, 4 k-points) on 16 vCPUs, summing to 48 min.", "r²SCAN DFPT permittivity and Born charges with their ground state (32 atoms, 48 k-points, further k-points of its own for the field's response): 2.2 min on 16 vCPUs (Intel Xeon).", "phono3py and FourPhonon, phonon Boltzmann transport with three-phonon scattering and randomly sampled four-phonon processes, after a fit of force constants to given forces (32 atoms, 147 three-phonon q-points): 2.6 min on 16 vCPUs (AMD EPYC).", "Together these used 14 vCPU-hours."]}}